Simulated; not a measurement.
{"capacitor": "A film of polar (Pca2₁) HfO₂ (111), 6 cation planes thick, at the polar bulk's lattice, between Ru(0001) electrodes, polarised upwards, with one O vacancy just above cation plane 5 (by its place in the cubic fluorite), on a site that is fourfold in the bulk", "model": "It's a periodic stack at 0 K, which starts as one domain with abrupt, coherent interfaces, though the search may move their outermost anions. One slab of the electrode joins the film's top to the next image's bottom, which shorts the capacitor. The cell's area is 44.9 Å², each plane has 4 of the film's cations, and the electrodes are strained onto it. Unless a change is named, the film starts stoichiometric, with each face ending in a whole plane of O, one for each outermost cation. Its polar axis is at about 55° to its normal. Polarisation is counted from the cubic fluorite's, with every O kept between its two planes of cations.", "method": "Plane-wave PAW DFT in VASP 6.6.1 at 520 eV, with 4 irreducible k-points, Gaussian smearing of 0.15 eV and no spin. For each face the learned potential PET-MAD proposed structures, from a basin-hopping search of the registry and the outermost atoms' places, at one orientation of the electrode. Where it found several low ones, they were ranked by three DFT steps each, in a film of 4 cation planes whose middle was held as in the bulk. The whole stack's atoms and its third cell vector were then relaxed in r²SCAN+rVV10, with PET-MAD proposing the steps. Every other method is a single point on that structure. In that relaxed stack PET-MAD tried 2 anions to take. After three DFT steps its best starts had 0.00 eV, 0.22 eV and 0.09 eV (from the unrelaxed site) over the one that was relaxed in r²SCAN+rVV10, as a neutral cell. The defect repeats every 45 Å² (2.2×10¹⁴ cm⁻²), with its nearest image 7.1 Å away. A defect can trade electrons with the electrodes, and a charged one is then a sheet of charge, which can cost more than a dilute one would. The O goes to O₂ at 0 K, with no zero-point energy or correction of the molecule's binding. Where atoms took each other's sites, the defect is given where it ended. The emptied site is carried with the cation planes beside it. The bands' shifts are those of the electrostatic potential at the cations. A barrier is the distance from the Fermi level to the film's band edge, extrapolated to its outermost cations along the straight line of the electrostatic potential at its middle's atoms, whose slope is the field. In a polar (001) fluorite that line is fitted with a tail from each face, which falls to 31% a plane, so its field is the one that the middle would have without the faces' distortions. r²SCAN+rVV10's edges are those of a crystal that repeats the film's middle, on a Γ-centred mesh and without spin–orbit coupling. A layer's offset is null where it lacks a fifth or more of the bulk's anions.", "known_errors": "These energies have no measured values to be checked against. Faces of nearly the same energy can have very different barriers, and the search can miss a lower one. Between HfO₂, Hf₀.₅Zr₀.₅O₂ and ZrO₂ on one electrode, beyond the usual shift between those films, 30% of the barriers differed by over 0.25 eV (14% of their mean), and the worst by 2.5 eV, which can reverse the change on switching. So such a difference may come from the face that was found, and not from the film or electrode.", "numerical_checks": "The relaxation took 8 DFT points, and left a largest force of 0.017 eV/Å. A single point with spin ended with no moment over 0.05 µB.", "the_film's_bulk": {"lattice": "stress-free", "atoms_in_its_cell": 12, "that_cell's_r²SCAN+rVV10_edges_A": [5.221, 5.012, 5.035], "angles_deg": [90.0, 90.0, 90.0], "gaps_eV": {"r²SCAN+rVV10": 4.95, "PBEsol": 4.36, "LDA": 4.28, "RPBE": 4.54, "TASK": 5.82, "HSE06": 6.12}, "the_polar_phase's_r²SCAN+rVV10_polarisation_across_the_film_uC_per_cm2": 32.0, "its_PBEsol_optical_permittivity": 5.09}, "the_electrodes": {"crystal": "hcp Ru", "face": "Ru(0001)", "r²SCAN+rVV10_bulk_a_b_c_A": [2.699, 2.699, 4.255], "principal_strains_to_fit_the_film_percent": [2.1, -0.5], "atomic_planes": 6, "atoms_in_its_first_plane": {"Ru": 7}}, "energy_to_make_it_eV": {"r²SCAN+rVV10": 6.35, "PBEsol": 5.81, "LDA": 6.31, "RPBE": 5.27, "the_methods_agree_in_sign": "yes", "PBEsol_on_a_finer_k-mesh": 5.81}, "without_the_defect": {"outcome": "It stays polar, with 108% of the bulk's polarisation across its middle.", "r²SCAN+rVV10_barriers_at_the_bottom_and_top_eV": {"for_electrons": [2.12, 2.32], "for_holes": [2.83, 2.62]}, "r²SCAN+rVV10_upward_field_MV_per_cm": 1.4}, "r²SCAN+rVV10_surroundings": {"the_emptied_site": {"height_above_the_bottom_cation_plane_A": 12.67, "its_nearest_atoms_before_A": "Hf 2.12; Hf 2.17; Hf 2.20; Hf 2.22; O 2.52; O 2.53; O 2.53; O 2.60", "and_after_A": "O 2.17; O 2.23; O 2.25; Hf 2.31; Hf 2.33; Hf 2.35; Hf 2.40; O 2.41"}, "electrons_that_the_electrode's_own_atoms_gain_at_the_bottom_and_top_by_Bader": [0.11, 0.46], "cation_planes_from_the_bottom": {"height_A": [0.0, 2.95, 5.89, 8.84, 11.75, 14.8], "cations'_offset_above_their_layer's_anions_A": [0.12, 0.15, 0.14, 0.16, 0.15, 0.47], "that_offset_in_the_bulk_A": [0.17, 0.17, 0.17, 0.17, 0.17, 0.17], "states_at_the_Fermi_level_per_eV_and_cation": [0.12, 0.0058, 0.00034, 0.00069, 0.0087, 0.19], "cations'_mean_Bader_charge_e": [2.56, 2.66, 2.66, 2.66, 2.63, 2.38], "that_offset_without_the_defect_A": [0.16, 0.18, 0.18, 0.18, 0.18, 0.23], "the_defect's_shift_of_the_bands_against_the_Fermi_level_eV": [-0.1, -0.28, -0.49, -0.73, -0.53, -0.16]}}, "r²SCAN+rVV10_structure": {"formula": "O47Hf24Ru42", "cell_A": [[-3.471, 6.199, 0.0], [-7.237, 0.0, 0.0], [1.117, -0.807, 30.722]], "only_these_atoms_are_printed": "those within 4.5 Å of the defect", "the_emptied_site_x_y_z_A": [-1.46, 1.44, 12.67], "atoms_x_y_z_A": "Hf -8.59 3.34 8.99; O -3.12 2.10 9.37; O -6.62 3.22 9.75; O -4.19 3.90 10.69; O -0.37 0.62 10.69; O -2.92 0.18 11.06; O -8.71 3.17 11.25; O -5.12 1.28 11.34; Hf -3.31 2.22 11.52; Hf -6.78 2.32 11.65; Hf -8.24 5.38 11.89; Hf -4.75 5.36 11.95; O -6.52 4.26 12.40; O -10.05 5.29 12.73; O -4.02 3.02 13.18; O -6.72 1.93 13.62; O -4.18 0.09 13.66; O -5.02 5.91 13.97; O -8.48 3.68 14.29; Hf -3.18 4.36 14.66; Hf -4.98 1.59 14.77; Hf -6.78 4.72 14.79; Hf -1.05 1.57 14.96; O -3.01 2.10 15.24; O -6.49 0.18 15.35"}, "notes_on_the_results": {"doubts": ["At one face or both, the electrode's atoms moved by a median of up to 0.5 Å against the film, so the energy includes its sliding or rearranging."]}, "run_times": ["r²SCAN+rVV10 relaxation of the film's bulk crystal in VASP (12 atoms): 676 s on 32 vCPUs (AMD EPYC).", "r²SCAN+rVV10, PBEsol, LDA, RPBE, TASK band edges of the film's bulk crystal in VASP (12 atoms): 71 s on 32 vCPUs (AMD EPYC).", "HSE06 band edges of the film's bulk crystal in VASP (12 atoms): 1,942 s on 32 vCPUs (AMD EPYC).", "r²SCAN+rVV10 Berry phases and PBEsol optical permittivity of the film's bulk crystal in VASP (12 atoms): 841 s on 32 vCPUs (AMD EPYC).", "r²SCAN+rVV10 relaxation of an electrode's bulk crystal in VASP (2 atoms): 217 s on 16 vCPUs (AMD EPYC).", "r²SCAN+rVV10 relaxation and single points of a molecule in VASP (2 atoms): 313 s on 16 vCPUs (AMD EPYC).", "search for an interface's structure with the learned potential PET-MAD, 2 runs (78 atoms): 423 to 440 s each on 32 vCPUs (AMD EPYC).", "first relaxation of a capacitor with the learned potential PET-MAD, 5 runs (90 to 114 atoms): 12 to 22 s each on 8 vCPUs (AMD EPYC, Intel Xeon).", "r²SCAN+rVV10 relaxation of a capacitor in VASP, with steps from PET-MAD, 9 runs (90 to 114 atoms): 1,089 to 3,063 s each on 32 vCPUs (AMD EPYC, Intel Xeon).", "search for a defect's site with the learned potential PET-MAD (114 atoms): 104 s on 32 vCPUs (Intel Xeon).", "r²SCAN+rVV10 single point of a capacitor in VASP, with Bader charges by critic2, 2 runs (113 to 114 atoms): 981 to 1,427 s each on 32 vCPUs (Intel Xeon).", "PBEsol, LDA, RPBE single points of a capacitor in VASP, 2 runs (113 to 114 atoms): 890 to 1,462 s each on 32 vCPUs (AMD EPYC).", "PBEsol single point of a capacitor in VASP, 2 runs (113 to 114 atoms): 849 to 1,226 s each on 32 vCPUs (AMD EPYC).", "r²SCAN+rVV10 single point of a capacitor with spin in VASP, 2 runs (113 to 114 atoms): 2,619 to 2,853 s each on 32 vCPUs (Intel Xeon).", "TASK single point of a capacitor in VASP (114 atoms): 1,049 s on 32 vCPUs (AMD EPYC).", "r²SCAN+rVV10 band edges and Berry phase of a crystal that repeats the film's middle in VASP (12 atoms): 80 s on 32 vCPUs (Intel Xeon)."]}